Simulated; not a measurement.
{"series": "Reactions with HCOOH in the gas: protolysis, by its H–HCOO, at a precursor's C2H5", "what_changes": "the precursor, which may be a fragment of one or the product of its earlier exchanges, and may never have been made", "about": "These values are gathered from the members' own records, and the series may have further members that aren't given here. A pair of members is compared in the methods that have both. The methods disagree on it if two put it in opposite orders, each by more than any stated margin, and it's otherwise too close to tell if one is within that margin. Signs are counted likewise. A percentage is null where the mean size is within the margin. Agreement between methods doesn't show that they're right.", "quantities": [{"quantity": "the reaction's enthalpy at 298 K, in kJ/mol", "methods_and_checks": ["Single points in def2-TZVPD in PySCF, on ωB97X-D3(BJ) structures (or in a few cases ωB97X-V's) that the learned potential OrbMol-v2 proposed, with harmonic thermal terms. Each is one reaction of free molecules in the gas, which was listed by rule, and the pair may react faster in another way. Against measurements on small molecules, ωB97M-V missed three of our five marks. Its reaction enthalpies are off by 7 kJ/mol on average (8%) in 27 cases with no transition metal, which passed, and by 20 (24%) in 14 with one, which missed. Its 16 rates of abstraction are off threefold on average, which passed. Its 12 other rates are off twentyfold, and their changes between like cases by 106%, which missed. The worst are its only two of transition metals: Ti(NMe2)4 with NH3 is ten million times too slow, for no known reason, and Fe(CO)4 with H2, which changes spin, 20,000 times too fast. Its 20 activation energies are off by 7 kJ/mol (42%), which missed. In that order CCSD(T), which lacks that Ti case, is off by 6%, 16%, elevenfold, eightfold and 21%. Four more cases have no calculated rate. Nearly all the rates are of silanes and germanes, and none is of Mo, W, Ru, Rh or Ir, nor of an exchange between centres, a silylation, an addition to an oxo or a transfer of O."], "members": [{"member": "Al(C2H5)3 + HCOOH → Al(C2H5)2(HCOO) + C2H6", "ωB97M-V": -223.8, "PW6B95-D3(BJ)": -227.4, "PBE0-D3(BJ)": -217.0, "r²SCAN-D4": -229.4}, {"member": "Ga(C2H5)3 + HCOOH → Ga(C2H5)2(HCOO) + C2H6", "note": "Its own record has doubts.", "ωB97M-V": -165.7, "PW6B95-D3(BJ)": -170.1, "PBE0-D3(BJ)": -159.5, "r²SCAN-D4": -172.8}, {"member": "Ru(C2H5)Cp(CO)2 + HCOOH → Ru(HCOO)Cp(CO)2 + C2H6 (Cp is cyclopentadienyl, C5H5)", "note": "Its own record has doubts.", "ωB97M-V": -56.5, "PW6B95-D3(BJ)": -57.0, "PBE0-D3(BJ)": -44.4, "r²SCAN-D4": -53.9}, {"member": "Zn(C2H5)2 + HCOOH → Zn(C2H5)(HCOO) + C2H6", "ωB97M-V": -135.4, "PW6B95-D3(BJ)": -140.0, "PBE0-D3(BJ)": -130.7, "r²SCAN-D4": -139.2}], "agreement": {"margin": 4.0, "all methods": {"on_each_member's_sign": {"agree": 4, "disagree": 0}, "on_each_pair's_order": {"agree": 6, "disagree": 0}}, "PW6B95-D3(BJ) against ωB97M-V": {"on_each_member's_sign": {"agree": 4, "disagree": 0}, "on_each_pair's_order": {"agree": 6, "disagree": 0}, "mean_difference": -3.27, "mean_absolute_difference_as_percent_of_the_mean_size": 2.3, "mean_absolute_difference_in_changes_between_members_as_percent_of_their_mean_size": 2.5}, "PBE0-D3(BJ) against ωB97M-V": {"on_each_member's_sign": {"agree": 4, "disagree": 0}, "on_each_pair's_order": {"agree": 6, "disagree": 0}, "mean_difference": 7.45, "mean_absolute_difference_as_percent_of_the_mean_size": 5.1, "mean_absolute_difference_in_changes_between_members_as_percent_of_their_mean_size": 4.3}, "r²SCAN-D4 against ωB97M-V": {"on_each_member's_sign": {"agree": 4, "disagree": 0}, "on_each_pair's_order": {"agree": 6, "disagree": 0}, "mean_difference": -3.47, "mean_absolute_difference_as_percent_of_the_mean_size": 3.3, "mean_absolute_difference_in_changes_between_members_as_percent_of_their_mean_size": 5.8}}}, {"quantity": "the enthalpy of the fastest path's highest saddle over the free reactants at 298 K, in kJ/mol", "methods_and_checks": ["Single points in def2-TZVPD in PySCF, on ωB97X-D3(BJ) structures (or in a few cases ωB97X-V's) that the learned potential OrbMol-v2 proposed, with harmonic thermal terms. Each is one reaction of free molecules in the gas, which was listed by rule, and the pair may react faster in another way. Against measurements on small molecules, ωB97M-V missed three of our five marks. Its reaction enthalpies are off by 7 kJ/mol on average (8%) in 27 cases with no transition metal, which passed, and by 20 (24%) in 14 with one, which missed. Its 16 rates of abstraction are off threefold on average, which passed. Its 12 other rates are off twentyfold, and their changes between like cases by 106%, which missed. The worst are its only two of transition metals: Ti(NMe2)4 with NH3 is ten million times too slow, for no known reason, and Fe(CO)4 with H2, which changes spin, 20,000 times too fast. Its 20 activation energies are off by 7 kJ/mol (42%), which missed. In that order CCSD(T), which lacks that Ti case, is off by 6%, 16%, elevenfold, eightfold and 21%. Four more cases have no calculated rate. Nearly all the rates are of silanes and germanes, and none is of Mo, W, Ru, Rh or Ir, nor of an exchange between centres, a silylation, an addition to an oxo or a transfer of O."], "members": [{"member": "Ga(C2H5)3 + HCOOH → Ga(C2H5)2(HCOO) + C2H6", "note": "Its own record has doubts.", "ωB97M-V": -34.2, "PW6B95-D3(BJ)": -31.4, "PBE0-D3(BJ)": -41.6, "r²SCAN-D4": -54.2}, {"member": "Ru(C2H5)Cp(CO)2 + HCOOH → Ru(HCOO)Cp(CO)2 + C2H6 (Cp is cyclopentadienyl, C5H5)", "note": "Its own record has doubts.", "ωB97M-V": 99.4, "PW6B95-D3(BJ)": 105.0, "PBE0-D3(BJ)": 100.2, "r²SCAN-D4": 97.1}, {"member": "Zn(C2H5)2 + HCOOH → Zn(C2H5)(HCOO) + C2H6", "ωB97M-V": -4.4, "PW6B95-D3(BJ)": -0.5, "PBE0-D3(BJ)": -12.3, "r²SCAN-D4": -20.9}], "agreement": {"margin": 4.0, "all methods": {"on_each_member's_sign": {"agree": 2, "disagree": 0, "too_close_to_tell": 1}, "on_each_pair's_order": {"agree": 3, "disagree": 0}}, "PW6B95-D3(BJ) against ωB97M-V": {"on_each_member's_sign": {"agree": 2, "disagree": 0, "too_close_to_tell": 1}, "on_each_pair's_order": {"agree": 3, "disagree": 0}, "mean_difference": 4.1, "mean_absolute_difference_as_percent_of_the_mean_size": 8.9, "mean_absolute_difference_in_changes_between_members_as_percent_of_their_mean_size": 2.1}, "PBE0-D3(BJ) against ωB97M-V": {"on_each_member's_sign": {"agree": 3, "disagree": 0}, "on_each_pair's_order": {"agree": 3, "disagree": 0}, "mean_difference": -4.83, "mean_absolute_difference_as_percent_of_the_mean_size": 11.7, "mean_absolute_difference_in_changes_between_members_as_percent_of_their_mean_size": 6.5}, "r²SCAN-D4 against ωB97M-V": {"on_each_member's_sign": {"agree": 3, "disagree": 0}, "on_each_pair's_order": {"agree": 3, "disagree": 0}, "mean_difference": -12.9, "mean_absolute_difference_as_percent_of_the_mean_size": 28.1, "mean_absolute_difference_in_changes_between_members_as_percent_of_their_mean_size": 13.2}}}]}